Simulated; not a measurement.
{"formula": "Hf2Rh9Sn", "space_group": "P4/mmm", "property": "Bader charges", "method": {"name": "r²SCAN, with Bader's analysis of the density", "program": "our DFT code", "known_error": "In our tests on over 100 crystals, our DFT code's and VASP's mean charges of an element differed by 0.01 e in the median, and by about 0.3 e at most, in perchlorates, where our DFT code's match a calculation with all the electrons."}, "notes": ["Sites are numbered by element in the order of the structure's list, and are given only where an element's atoms differ by 0.05 e or more.", "A Bader charge is not an oxidation state: in a salt it's usually smaller, and in an alloy it also counts how the atoms share the space.", "Our own script averages the atoms' charges, and gives any maximum of the density on a bond between two like atoms of a non-metal or metalloid to those atoms.", "Electrons between the atoms, as in an electride, count as an atom's unless the density has a maximum there.", "The values leave out spin–orbit coupling."], "structure": {"cell": {"a": 3.924, "c": 11.734}, "sites": [["Hf", "2g", 0, 0, 0.3326], ["Rh", "1c", 0.5, 0.5, 0], ["Rh", "2e", 0, 0.5, 0.5], ["Rh", "2h", 0.5, 0.5, 0.3342], ["Rh", "4i", 0, 0.5, 0.1676], ["Sn", "1a", 0, 0, 0]], "relaxed_in": "r²SCAN", "starting_structure": "a guess, made by putting other elements into another crystal's structure, and relaxing or resizing it with learned potentials"}, "values": {"mean_charges_e": {"Hf": 1.8, "Rh": -0.5, "Sn": 0.89}, "charges_of_unlike_sites_e": {"Rh1": -0.34, "Rh2": -0.59, "Rh3": -0.56, "Rh4": -0.46}, "mean_basin_volumes_Å3": {"Hf": 11.6, "Rh": 15.9, "Sn": 14.2}}, "ground_state": {"method": "r²SCAN", "program": "our DFT code", "energy_above_hull_meV_per_atom": 2, "magnetic_order": "none"}, "run_times": {"this_property": ["Our DFT code, r²SCAN single point with Bader charges (12 atoms, 486 k-points): 63 s on 4 vCPUs (Intel Xeon)."]}}